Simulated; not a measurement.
{"property": "ideal shear strength", "host": "TiO2", "host_structure": "anatase", "load": "shear on (0 1 0) along [1 0 0]", "series": ["Ideal strengths of anatase TiO2", "The ideal strength of anatase crystals in shear on (0 1 0) along [1 0 0]"], "definition": "The crystal's (0 1 0) planes, whose normal is z, are sheared evenly towards [1 0 0], which is x, with its atoms and the other five stresses relaxed. The ideal strength is the first peak of the true stress against the engineering strain, along a path that keeps the cell's periodicity and the symmetry that the load leaves. It is an upper bound for a crystal with no defects, and real ones usually fail far below it.", "method": "r²SCAN, PBEsol and RPBE each relaxed the crystal and followed its own path, in VASP 6.6.1 (a patched build), in a cell of 6 atoms with 256 k-points and Gaussian smearing of 0.07 eV. All values are from plane waves to 600 eV and the PAW datasets Ti_sv_GW and O_GW_new. Stresses were corrected for the basis's Pulay stress. An optimiser of ours relaxed whatever the load's symmetry leaves free, until what was left should change the stress by about 1% or 0.02 GPa, though a point, even the peak, can be some 6% high where the crystal is about to give way. The highest point was then nudged, within that symmetry, and relaxed again more tightly. A fall of under 2% or 0.03 GPa isn't counted as a peak. The peak is the highest calculated point, so its strain can be off by half a step, and its stress can be about 2% low. HSE06 is a single point at r²SCAN's peak, on 64 k-points. Its stress is the slope of its energy along that path, with r²SCAN's change to the finer mesh added, so it only estimates its own peak. The runs had no spin. r²SCAN's path was tested near its highest stress, and further back if it was unstable there. The test took the phonons by finite displacements (Phonopy), at the 6 wavevectors of a supercell of 36 atoms with 21 k-points, and long waves in every direction from the elastic constants under that stress. It misses instabilities at other wavevectors, and any that has healed by that strain. Wavevectors are in the conventional cell's reciprocal vectors. A long wave's stiffness isn't given where a phonon at Γ is imaginary. Gaps are those on the k-mesh. There is no spin–orbit coupling, zero-point motion or temperature.", "known_errors": "On the cases calculated so far, the main method missed its check against published measurements, most of them taken from abstracts or at second hand: a crystal's lowest limit in shear differed from the stress at an indenter's first pop-in by 38% (1.9 GPa) at the median of 22 crystals, and was the higher in 12, and the order was right in 83% of the pairs whose measurements differ by over 30%. In a sample of cases, a finer k-mesh with less smearing moved most peaks by under 1%, but several metals' by up to 7%. Where a curve pauses, the mesh can also decide whether that pause counts as the first peak, and so change the value severalfold. Single points in a second code, our DFT code, on the same structures gave most peak stresses within 2%, and all over 1 GPa within 6%. Where PBEsol's peak was estimated in the same way as HSE06's, as a test, it missed that functional's own by 1% at the median, but by over 10% in a few cases.", "peak_stress_GPa": {"r2SCAN": 20.8, "PBEsol": 19.9, "RPBE": 16.9, "HSE06": 21.2}, "agreement": "The methods span 4.3 GPa, or 22% of their mean size.", "strain_at_the_peak_percent": {"r2SCAN": 38.5, "PBEsol": 42.0, "RPBE": 35.0}, "how_the_path_ends": {"r2SCAN, PBEsol and RPBE": "The stress passes through a smooth peak."}, "earlier_instability": "In r²SCAN the path becomes unstable at very roughly 15.1% strain and 9.89 GPa, which is 48% of its highest stress, by a long elastic wave that runs along about (0, -1, 0) in x, y and z and moves the atoms along (0.2, 0, 1), or else by a phonon at Γ, which is imaginary in the same test. The tests place it only between 9.17 and 11.5 GPa. Beyond that the crystal would leave this path. It may fail there, or turn into a less symmetric form that carries more, which wasn't followed.", "peak_stress_over_modulus_under_this_load_r2SCAN": 0.32, "unstrained_crystal": {"space_group": "I4_1/amd (141)", "conventional_cell_to_which_the_indices_refer": {"r2SCAN": {"a_ang": 3.777, "c_ang": 9.583}, "PBEsol": {"a_ang": 3.77, "c_ang": 9.553}, "RPBE": {"a_ang": 3.823, "c_ang": 9.799}}, "modulus_under_this_load_from_the_elastic_constants_r2SCAN_GPa": 65, "the_same_from_a_parabola_through_the_path's_first_three_points_r2SCAN_GPa": 65, "structure_r2SCAN": {"cell_ang": [[-1.889, -4.791, 1.889], [1.889, -4.791, -1.889], [1.889, 4.791, 1.889]], "atoms_ang": ["Ti 0.000 0.000 0.000", "Ti 0.000 -2.396 1.889", "O 0.000 -1.986 0.000", "O 0.000 -4.381 1.889", "O 0.000 -0.410 1.889", "O 0.000 -7.597 0.000"]}}, "path_r2SCAN": {"columns": ["strain_percent", "stress_GPa", "energy_meV_per_atom", "volume_change_percent", "strain_along_z_percent", "the_Ti–O_bond_that_stretches_most_ang", "gap_eV"], "rows": ["0.0 | 0.0 | 0.0 | 0.0 | 0.0 | 1.933 | 2.56", "1.4 | 0.91 | 0.5 | 0.0 | 0.0 | 1.933 | 2.55", "3.5 | 2.28 | 2.9 | 0.0 | 0.0 | 1.933 | 2.52", "7.0 | 4.57 | 11.4 | 0.0 | -0.1 | 1.936 | 2.48", "10.5 | 6.87 | 25.7 | -0.1 | -0.1 | 1.941 | 2.43", "14.0 | 9.17 | 45.8 | -0.1 | -0.2 | 1.948 | 2.36", "17.5 | 11.5 | 71.9 | -0.2 | -0.3 | 1.959 | 2.25", "21.0 | 13.7 | 104.1 | -0.2 | -0.3 | 1.971 | 2.14", "24.5 | 15.7 | 142.4 | -0.1 | -0.3 | 1.987 | 2.04", "28.0 | 17.6 | 186.6 | 0.0 | -0.3 | 2.007 | 1.95", "31.5 | 19.1 | 236.2 | 0.2 | -0.1 | 2.03 | 1.9", "35.0 | 20.3 | 290.4 | 0.5 | 0.2 | 2.059 | 1.88", "38.5 | 20.8 | 348.4 | 1.1 | 0.8 | 2.094 | 1.9", "42.0 | 20.7 | 407.8 | 2.0 | 1.6 | 2.134 | 1.92"]}, "tests_of_stability_r2SCAN": {"columns": ["strain_percent", "lowest_phonon", "stiffness_of_the_softest_long_wave_GPa"], "rows": ["14.0 | 2.31 THz at Γ | 34.8", "17.5 | 0.59i THz at Γ | –", "21.0 | 2.52i THz at Γ | –", "35.0 | 5.49i THz at Γ | –"]}, "path_PBEsol_strain_percent_and_stress_GPa": "0.0 0.0; 1.4 0.85; 3.5 2.12; 7.0 4.25; 10.5 6.39; 14.0 8.53; 17.5 10.7; 21.0 12.8; 24.5 14.7; 28.0 16.5; 31.5 18.0; 35.0 19.2; 38.5 19.8; 42.0 19.9; 45.5 19.1", "path_RPBE_strain_percent_and_stress_GPa": "0.0 0.0; 1.4 0.83; 3.5 2.07; 7.0 4.14; 10.5 6.22; 14.0 8.29; 17.5 10.3; 21.0 12.2; 24.5 14.0; 28.0 15.4; 31.5 16.5; 35.0 16.9; 36.8 16.8", "at_the_highest_stress_r2SCAN": {"space_group": "C2/c (15)", "stresses_xx_yy_zz_yz_xz_xy_GPa_tension_positive": [0.0, 0.01, -0.01, 0.0, 20.8, 0.0], "bonds_in_the_cell_with_their_lengths_unstrained_and_here_ang": ["4 Ti–O: 1.93 to 2.09", "2 Ti–O: 1.99 to 2.14", "4 Ti–O: 1.93 to 1.89", "2 Ti–O: 1.99 to 1.85"], "structure": {"cell_ang": [[-1.049, -5.11, 1.903], [1.049, -5.11, -1.903], [2.504, 5.11, 1.903]], "atoms_ang": ["Ti 0.000 -0.110 0.000", "Ti 0.727 -2.445 1.903", "O 0.000 -1.963 0.000", "O 0.727 -4.585 1.903", "O 0.727 -0.592 1.903", "O 0.000 -8.190 0.000"]}}, "gaps_there_on_HSE06's_mesh_eV": {"HSE06": 3.04, "r2SCAN": 1.9}, "run_times": ["r²SCAN relaxation of the crystal, in VASP (6 atoms): 367 s on 16 vCPUs (AMD EPYC).", "r²SCAN relaxations along the path, in VASP, 2 runs (6 atoms): 358 to 2,491 s each on 16 vCPUs (AMD EPYC, Intel Xeon).", "HSE06 single point at the peak, in VASP (6 atoms): 2,378 s on 32 vCPUs (AMD EPYC).", "r²SCAN single point at the peak, in VASP (6 atoms): 39 s on 16 vCPUs (AMD EPYC).", "r²SCAN phonons and stiffness of the unstrained crystal, in VASP (24 atoms): 643 s on 32 vCPUs (AMD EPYC).", "r²SCAN phonons and stiffness of the strained crystal, in VASP, 4 runs (36 atoms): 1,665 to 2,092 s each on 32 vCPUs (AMD EPYC, Intel Xeon).", "PBEsol relaxation of the crystal, in VASP (6 atoms): 35 s on 16 vCPUs (Intel Xeon).", "PBEsol relaxations along the path, in VASP (6 atoms): 950 s on 16 vCPUs (AMD EPYC).", "RPBE relaxation of the crystal, in VASP (6 atoms): 101 s on 16 vCPUs (AMD EPYC).", "RPBE relaxations along the path, in VASP (6 atoms): 1,190 s on 16 vCPUs (AMD EPYC)."]}